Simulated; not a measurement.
{"what": "One Ar atom of 50 eV hits a monolayer of WSe₂, along the normal, as an ion from a plasma would", "aimed_at": "point 2 of an evenly scattered sequence", "series": "Other records change one of the energy, the projectile, the angle, the aim and the surface.", "method": "Born–Oppenheimer dynamics on r²SCAN forces from plane-wave PAW DFT in VASP, at a cutoff of 400 eV, with the PAW files Se_GW, W_sv_GW and Ar_GW, the Γ point, Gaussian smearing of 0.08 eV and no dipole correction. Our script moved the atoms by velocity Verlet, with a varying time step. The slab was relaxed in r²SCAN, to forces of 0.03 eV/Å, and starts at rest, with no thermal or zero-point motion. The Ar arrives as a neutral atom with 50 eV far from the surface, and stands for an ion that has been neutralised on its way in. Atoms over 6.8 Å to the side of the first contact have a weak friction, which takes up what would have spread sideways, unless the projectile has touched them or they're off their sites. Spin-polarised states are tried as atoms come loose. They're also tried every 70 steps while a bond is broken. From 273 fs on, up to 32 more trials come every four steps while a recoil of B, C, N, O, S, Se, Mo or W that has been torn from its bonds has no moment, or has come back with a high spin (when a lower one is tried), and up to 20 of them every ten steps while a bond is broken and there's no spin. A torn recoil counts as loose. If a trial's state is lower, and the atom or group that gains the moment is loose, that gets the difference back as motion, having been pulled back by too high a state. Otherwise the difference is lost. Whatever comes clear of the slab is taken out of the cell, and its energy is corrected for the rest of its way by calculating it and the slab apart. The run ends 60 fs after the last atom had 1 eV or was on its way out, or at a limit of time or steps. It goes on for up to 510 fs after the hardest collision while a halogen, or a projectile heavier than He, is driven in and most of the energy is potential, since it may then rebound. If a bond has changed, or the slab has gained or lost an atom, it's then relaxed with its back held, which is a sudden quench. Any fall to another spin state that VASP made by itself, between trials, counts in the total's error.", "surface": "The sheet has the bulk crystal's lattice, and hangs free. For this impact it was repeated sideways, to 1.94 times the area. The cell is W₃₁Se₆₂, over 292 Å², and 3.3 Å thick.", "known_errors": "This is one trajectory, and no yield or mean. The first collision changes smoothly with the aim and the energy, but what leaves and what damage stays can change wholly with a shift of a few tenths of an Å, as a real surface's vibrations would bring. The surface is undamaged, where one under a plasma is soon disordered. The electrons stay in their ground state, so an ion's neutralisation energy and any heating of the electrons are left out. Along the part of its path that lies no more than 1 Å outside the slab, Lindhard and Scharff's formula puts the projectile's loss to them at 2.5 eV (5% of its energy), which is only a rough guide for so slow an atom, and ignores the slab's gap, which should lessen it. The usual cells' sizes and frictions were tested with the learned potential NEP89 and a ZBL repulsion, on 780 impacts of Ar at 25 to 75 eV on 13 surfaces, against cells of about 800 to 1,500 atoms, which for the amorphous ones were wider but no deeper. The projectile's fate was the same in 97%, and the energy that it kept differed by a mean 0.4% of the impact's. Where either cell lost an atom off its top, both lost as many in about 70%. The counts of broken bonds differed by 28% of their mean. The sheet has no substrate, which would stiffen it, and could catch or send back what passes through. This sort of impact hasn't been checked against measurements.", "depths": "Depths count down from the host's top, which is the highest atom of its own elements in the slab at rest, outside any loose molecule, and are negative above that. Bonds are judged by distance.", "first_atoms_near_the_line_of_flight_in_r²SCAN": [{"atom": "Se", "depth_Å": 0.0, "off_the_line_by_Å": 1.12, "bonded_to": "3 W", "its_shortest_bond_Å": 2.53, "Bader_charge_e": -0.57}, {"atom": "W", "depth_Å": 1.67, "off_the_line_by_Å": 1.16, "bonded_to": "6 Se", "its_shortest_bond_Å": 2.53, "Bader_charge_e": 1.14}, {"atom": "Se", "depth_Å": 3.33, "off_the_line_by_Å": 1.12, "bonded_to": "3 W", "its_shortest_bond_Å": 2.53, "Bader_charge_e": -0.57}], "outcome_in_r²SCAN": "The Ar is reflected, and keeps 4.71 eV (9.4% of its energy). Knocked off the top: Se₂. Once relaxed, atoms of the slab that have moved by over 1 Å: 2 W and 3 Se (the deepest began 3.3 Å beneath the host's top). The furthest move is 2.33 Å. Bonds between its remaining atoms that are broken: 5 W–Se. New ones: 2 W–Se and 1 Se–Se (2.32 to 2.86 Å).", "the_trajectory_in_r²SCAN": {"fs": 548, "steps": 156, "the_projectile's_greatest_depth_Å": 1.16, "its_closest_approaches_Å": {"Se": 1.56, "W": 1.9}, "falls_to_a_lower_electronic_state": ["0.08 eV at 163 fs"], "what_came_clear": [{"what": "Ar", "through": "the top", "clear_after_fs": 300, "kinetic_energy_far_away_eV": 4.71, "degrees_from_the_normal": 20, "turned_by_degrees": 160, "cost_of_the_rest_of_its_way_when_taken_out_eV": 0.02}, {"what": "Se₂", "through": "the top", "clear_after_fs": 300, "from_depths_Å": [0.0, 0.0], "kinetic_energy_far_away_eV": 1.49, "degrees_from_the_normal": 41, "cost_of_the_rest_of_its_way_when_taken_out_eV": 0.06, "kinetic_energy_of_spinning_and_vibrating_then_eV": 1.22}], "greatest_kinetic_energy_of_one_of_the_slab's_atoms_eV": {"Se": {"in_the_trajectory": 10.79, "from_a_head-on_collision_of_two_free_atoms": 44.62}, "W": {"in_the_trajectory": 5.56, "from_a_head-on_collision_of_two_free_atoms": 29.33}}, "where_the_energy_is_at_the_end_eV": {"the_motion_of_all_that_left": 7.42, "the_motion_of_all_that_stayed": 9.33, "potential_energy": 28.0, "taken_up_by_friction": 5.04, "lost_in_changes_of_electronic_state": 0.08, "lost_by_the_total's_error": 0.14}, "some_steps": {"columns": ["fs", "the projectile's depth, Å", "its kinetic energy, eV", "its nearest atom, Å", "the slab's kinetic energy, eV", "the potential energy, eV"], "rows": [[0.8, -3.67, 50.02, "Se 3.84", 0.0, -0.02], [5.0, -3.02, 49.93, "Se 3.22", 0.0, 0.07], [9.2, -2.37, 49.17, "Se 2.62", 0.0, 0.84], [13.5, -1.72, 45.4, "Se 2.07", 0.05, 4.55], [18.1, -1.08, 33.86, "Se 1.64", 0.95, 15.22], [20.2, -0.83, 27.51, "Se 1.56", 2.63, 19.94], [23.7, -0.49, 22.36, "Se 1.65", 7.43, 20.21], [30.3, 0.01, 14.29, "Se 1.65", 12.44, 23.29], [90.8, 1.11, 1.98, "W 2.11", 20.95, 27.12], [173.2, -1.06, 2.83, "Se 3.15", 16.15, 30.46], [243.8, -3.32, 3.42, "Se 2.49", 15.08, 30.25], [300.1, -5.79, 4.73, "Se 4.28", 14.42, 28.85], [344.2, null, null, null, 10.06, 29.87], [512.2, null, null, null, 9.46, 28.34]]}}, "the_hardest_collision": {"about": "The step with the greatest force on the projectile, before anything had left. Its potential energy counts from the slab at rest and the projectile far away, and is a single point in each method on r²SCAN's structures.", "fs": 20.2, "depth_Å": -0.83, "nearest_atom": "Se", "distance_Å": 1.56, "r²SCAN_force_eV_per_Å": 46.8, "the_projectile's_kinetic_energy_eV": 27.51, "potential_energy_eV": {"r²SCAN": 19.94, "r²SCAN+rVV10": 19.76, "PBEsol": 18.98, "RPBE": 20.46}, "the_methods'_spread": "1.48 eV, which is 3% of the impact's energy"}, "afterwards": {"about": "The slab was relaxed in r²SCAN to forces of 0.06 eV/Å, which can leave a few tenths of an eV of strain. The lasting energy is that of this slab, and of each atom or group that was taken out, relaxed and at rest, over the untouched slab's and the free projectile's. The other methods' are single points on r²SCAN's structures. One k-point couples the damage to its periodic images, so each method's value includes -0.06 eV, by which a shifted 2×2 mesh changes r²SCAN's on the same structures. Places are given less the layer's own drift and ripples.", "lasting_energy_eV (negative is downhill)": {"r²SCAN": 15.28, "r²SCAN+rVV10": 15.9, "PBEsol": 16.02, "RPBE": 13.29}, "methods_on_its_sign": "they agree", "starting_places_with_no_like_atom_within_1_Å": "2 W and 5 Se", "the_furthest_moves_of_over_1_Å": ["Se from 0.63 0.93 -3.33 to 0.43 0.96 -1.01", "Se from 0.63 0.93 0.00 to 0.33 1.70 1.84", "W from 0.63 -0.98 -1.67 to 1.84 -0.68 -2.34", "Se from -1.02 -1.93 -3.33 to -0.50 -1.72 -2.12", "W from -1.02 1.88 -1.67 to -1.68 2.60 -1.27"]}, "starting_structure": {"about": "36 atoms at and beneath the first contact, relaxed in r²SCAN. All places are in Cartesian Å, with x and y from the aim, and z from the host's top. The line of flight crosses x = y = 0 at z = 2.00.", "cell": [[11.55, -14.289, 0.0], [6.6, 17.147, 0.0], [0.0, 0.0, 17.3]], "r²SCAN_gap_on_these_k-points_eV": 2.23, "atoms": ["Se 0.63 0.93 0.00", "Se -1.02 -1.93 0.00", "Se -2.67 0.93 0.00", "Se 2.28 -1.93 0.00", "Se -1.02 3.79 0.00", "Se 3.93 0.93 0.00", "Se 2.28 3.79 0.00", "Se -4.32 -1.93 0.00", "Se 0.63 -4.79 0.00", "Se -2.67 -4.79 0.00", "Se -4.32 3.79 0.00", "Se 5.58 -1.93 0.00", "Se -5.97 0.93 0.00", "Se 3.93 -4.79 0.00", "W 0.63 -0.98 -1.67", "W -1.02 1.88 -1.67", "W -2.67 -0.98 -1.67", "W 2.28 1.88 -1.67", "W -1.02 -3.84 -1.67", "W 3.93 -0.98 -1.67", "W 2.28 -3.84 -1.67", "W -4.32 1.88 -1.67", "W 0.63 4.74 -1.67", "W -2.67 4.74 -1.67", "W -4.32 -3.84 -1.67", "W 5.58 1.88 -1.67", "W -5.97 -0.98 -1.67", "Se 0.63 0.93 -3.33", "Se -1.02 -1.93 -3.33", "Se -2.67 0.93 -3.33", "Se 2.28 -1.93 -3.33", "Se -1.02 3.79 -3.33", "Se 3.93 0.93 -3.33", "Se 2.28 3.79 -3.33", "Se -4.32 -1.93 -3.33", "Se 0.63 -4.79 -3.33"]}, "run_times": ["r²SCAN relaxation in VASP (93 atoms): 1,131 s on 32 vCPUs (AMD EPYC).", "single points of a free atom or molecule in VASP, in several spin states (r²SCAN), 2 runs (1 to 2 atoms): 32 to 138 s each on 16 vCPUs (AMD EPYC).", "a leg of a r²SCAN trajectory in VASP, 7 runs (94 atoms): 6,205 to 8,875 s each on 32 vCPUs (AMD EPYC, Intel Xeon).", "single points in VASP (r²SCAN, r²SCAN+rVV10, PBEsol, RPBE), 3 runs (91 to 94 atoms): 330 to 493 s each on 32 vCPUs (AMD EPYC, Intel Xeon).", "single points of a free atom or molecule in VASP, in several spin states (r²SCAN, r²SCAN+rVV10, PBEsol, RPBE), 2 runs (1 to 2 atoms): 54 to 125 s each on 16 vCPUs (AMD EPYC, Intel Xeon).", "r²SCAN relaxation in VASP, after an impact (91 atoms): 10,873 s on 32 vCPUs (AMD EPYC).", "r²SCAN relaxation in VASP, after an impact (2 atoms): 312 s on 4 vCPUs (Intel Xeon).", "single point in VASP (r²SCAN), 2 runs (91 to 93 atoms): 730 to 1,104 s each on 32 vCPUs (AMD EPYC).", "r²SCAN single point in VASP, with Bader's charges by critic2 (93 atoms): 375 s on 32 vCPUs (Intel Xeon)."]}